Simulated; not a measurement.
{"property": "energy of slip along a plane", "host": "CdTe", "host_structure": "zinc-blende", "slip": "slip by 1/6[1 1 -2] on (1 1 1), in the glide set, beside an intrinsic fault, as in twinning", "series": ["The slip by 1/6[1 1 -2] on (1 1 1), in the glide set, beside an intrinsic fault, as in twinning in zinc-blende crystals", "Slip in zinc-blende CdTe"], "definition": "It's the generalised stacking-fault energy: the excess over the perfect crystal, for each unit of area, as the crystal above a plane slips on that below. Its highest value is the unstable fault energy, and isn't a dislocation's Peierls barrier. On the straight path the atoms and the cell relax only along the normal. No atom relaxes along the vector, and the plane keeps its smallest cell, so a lower route may exist.", "method": "r²SCAN, with plane waves and PAW, in a leaning periodic cell of 12 atoms with no vacuum, and one slip plane in its 23 Å. The learned potential PET-MAD mapped 99 shifts, up to 0.9 Å to either side of the straight path. It found no route over 4% lower, and r²SCAN's top fell by under 2% when it was shaken and freed sideways. The plane waves faded out smoothly about a cutoff of 390 eV, with Gaussian smearing of 0.05 eV, and energies are taken to zero width. It was relaxed on 6×6×1 (generalised) k-points, and its energy is on 10×10×1 (generalised). The DFT code's search for lower electronic states ran on each final structure, and included magnetic ones. HSE06, PBEsol and LDA repeated the highest points and the end as single points on r²SCAN's structures, at 300, 300 and 300 eV. The structures were scaled by 0.990 for PBEsol and 0.977 for LDA, which brings the pure host to that functional's own volume. HSE06 took the coarser mesh, and its energies add r²SCAN's change from that to the finer one. There is no spin–orbit coupling, and no vibration or temperature. Neighbours are listed out to 3.46 Å, or to 1.22 times the nearest one's distance if that is more.", "known_errors": "The energy of slip hasn't been checked against measurements. Cells half as long again moved six curves' tops by 0.3% on average. A search on a wider grid, with about four times the points, found no lower unbroken path for any of 20 curves drawn at random.", "geometry_r2SCAN": {"vector_in_the_printed_cells_ang": [2.318, 1.338, 0.0], "its_length_ang": 2.677, "gap_between_the_atomic_planes_ang": 0.946}, "straight_path": {"highest_energy_mJ_per_m2": {"r2SCAN": 507, "HSE06": 497, "PBEsol": 546, "LDA": 607}, "agreement": "The methods agree on the sign. They span 110, or 20% of their mean size.", "its_share_of_the_vector": 0.5, "steepest_slope_r2SCAN_GPa": 6.28, "curve_r2SCAN": {"share_of_the_vector": [0.0, 0.1, 0.2, 0.3, 0.4, 0.5, 0.6, 0.7, 0.8, 0.9, 1.0], "energy_mJ_per_m2": [10.9, 103, 267, 401, 481, 507, 480, 400, 265, 102, 11.2], "restoring_stress_GPa": [0.0, 5.78, 5.87, 4.03, 1.94, -0.02, -1.98, -4.05, -5.86, -5.74, 0.0], "expansion_along_the_normal_ang": [0.02, 0.08, 0.2, 0.29, 0.36, 0.37, 0.35, 0.29, 0.2, 0.08, 0.02], "gap_on_the_mesh_eV": [1.72, 1.58, 1.35, 1.17, 1.05, 1.02, 1.06, 1.18, 1.37, 1.6, 1.73], "shortest_distance_across_the_plane_ang": ["Te–Cd 2.84", "Te–Cd 2.75", "Te–Cd 2.71", "Te–Cd 2.70", "Te–Cd 2.69", "Te–Cd 2.69", "Te–Cd 2.69", "Te–Cd 2.70", "Te–Cd 2.71", "Te–Cd 2.75", "Te–Cd 2.84"]}, "at_the_highest_point_r2SCAN": {"on_the_coarser_mesh_mJ_per_m2": 506, "nearest_inequivalent_atoms": [{"element": "Te", "height_ang": -4.45, "neighbours_ang": "1 Cd at 2.831, 3 Cd at 2.841", "bader_charge_e": -0.61}, {"element": "Cd", "height_ang": -3.5, "neighbours_ang": "1 Te at 2.816, 3 Te at 2.841", "bader_charge_e": 0.64}, {"element": "Te", "height_ang": -0.68, "neighbours_ang": "2 Cd at 2.692, 1 Cd at 2.816", "bader_charge_e": -0.64}, {"element": "Cd", "height_ang": 0.68, "neighbours_ang": "2 Te at 2.692, 1 Te at 2.800", "bader_charge_e": 0.61}, {"element": "Te", "height_ang": 3.48, "neighbours_ang": "1 Cd at 2.800, 3 Cd at 2.843", "bader_charge_e": -0.61}, {"element": "Cd", "height_ang": 4.44, "neighbours_ang": "1 Te at 2.827, 3 Te at 2.843", "bader_charge_e": 0.62}], "cell_ang": [[4.637, 0.0, 0.0], [2.318, 4.016, 0.0], [-1.159, 2.008, 23.09]], "atoms_ang": ["Cd 2.318 1.339 0.400", "Te 2.318 1.339 3.226", "Cd 4.637 2.677 4.191", "Te 4.637 2.677 7.022", "Cd 2.318 1.339 7.974", "Te 2.318 1.339 10.789", "Cd 1.159 3.346 12.157", "Te 1.159 3.346 14.956", "Cd 3.478 4.685 15.915", "Te 3.478 4.685 18.742", "Cd 3.478 2.008 19.703", "Te 3.478 2.008 22.529"]}}, "energy_at_the_straight_path's_end_mJ_per_m2": {"r2SCAN": 11.2, "HSE06": 11.2}, "perfect_crystal_r2SCAN": {"space_group": "F-43m (216)", "unstrained_cell_to_which_the_indices_refer": {"a_ang": 6.558, "b_ang": 6.558, "c_ang": 6.558, "alpha": 90.0, "beta": 90.0, "gamma": 90.0}, "bulk_modulus_at_fixed_shape_and_sites_GPa": 40, "unstrained_gap_eV": 1.17, "atoms": [{"element": "Cd", "neighbours_ang": "4 Te at 2.839", "bader_charge_e": 0.62}, {"element": "Te", "neighbours_ang": "4 Cd at 2.839", "bader_charge_e": -0.62}]}, "run_times": ["r²SCAN relaxation of the perfect crystal, in the DFT code (2 atoms): 9 s on 8 vCPUs (AMD EPYC).", "a search of paths of slip on the learned potential PET-MAD (6 atoms): 26 s on 16 vCPUs (AMD EPYC).", "r²SCAN single points of the perfect crystal, in the DFT code (12 atoms): 23 s on 8 vCPUs (AMD EPYC 9755).", "r²SCAN relaxations and single points along a slip, in the DFT code, 2 runs (12 atoms): 71 to 634 s each on 16 vCPUs (Intel Xeon 6975P-C).", "HSE06 single points on r²SCAN's structures, in the DFT code (12 atoms): 179 s on 16 vCPUs (Intel Xeon).", "PBEsol search for the perfect crystal's volume, in the DFT code (2 atoms): 4 s on 8 vCPUs (AMD EPYC).", "PBEsol single points on r²SCAN's structures, in the DFT code (12 atoms): 51 s on 16 vCPUs (AMD EPYC).", "LDA search for the perfect crystal's volume, in the DFT code (2 atoms): 3 s on 8 vCPUs (AMD EPYC).", "LDA single points on r²SCAN's structures, in the DFT code (12 atoms): 77 s on 16 vCPUs (Intel Xeon)."]}